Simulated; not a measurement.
{"formula": "BaPd8P2", "space_group": "C2/m", "property": "orbital make-up of the electronic states", "method": {"name": "r²SCAN, with Löwdin's projections of the states", "program": "our DFT code", "known_error": "In our tests on 61 crystals, our DFT code and VASP agreed within 0.05 eV on a centre and 1 point on a share nine times in ten, but another choice of orbitals often changes a share by 10 to 60% of itself, and typically moves a centre by 0.1 eV, or by 0.3 for an early metal's d and 0.7 for a metal's p."}, "notes": ["Our DFT code projects the states on free atoms' orbitals, made orthogonal by Löwdin's method, and our own script averages over energy, so counts and shares are approximate.", "A shell's centre is the mean energy of the middle 80% of its filled states, over all its element's atoms, and its marks are the means around their 10% and 90% points. Its count includes its share of the bonds, so a formally empty shell has one too.", "Energies are from the Fermi level, and states are counted down to −12 eV, or −17 for Ba 5p and P 3p. A shell may have gaps between its marks, so its centre is a mean and needn't be a level. Weight in a distant band can pull a mark far out, and the centre too.", "Densities of states are of both spins, and are converged to about 5%, except beside narrow peaks and in dips. Those at the Fermi level are averaged over about 0.1 eV, so beside a steep edge they take in its tail.", "The rest of the states lies in shells that aren't named, such as most elements' outer s, or in no orbital, as between the atoms. Most metals' empty p shells aren't projected on, so their neighbours' counts and shares take in part of that weight.", "The empty d shell of Ba is projected on for the shares, and not for the counts.", "The d shell of Ba is wide enough to take in part of the neighbours' states, so its weight at the Fermi level can be too high.", "These states are calculated without spin–orbit coupling, which would split Ba 5p."], "values": {"filled_shells": {"Ba 5p": {"electrons_per_atom": 5.9, "centre_eV": -13.13, "lower_mark_eV": -13.6, "upper_mark_eV": -11.2}, "Pd 4d": {"electrons_per_atom": 9.3, "centre_eV": -2.94, "lower_mark_eV": -5.0, "upper_mark_eV": -1.2}, "P 3p": {"electrons_per_atom": 3.5, "centre_eV": -4.97, "lower_mark_eV": -6.5, "upper_mark_eV": -0.9}}, "states_at_the_fermi_level_per_eV_per_atom": 0.35, "mean_states_per_eV_per_atom_in_ranges_from_the_fermi_level": {"−1.5 to 0 eV": 0.83, "−0.3 to 0 eV": 0.41, "0 to 0.3 eV": 0.35, "0 to 1.5 eV": 0.38}, "shares_at_the_fermi_level_percent": {"Pd 4d": 55, "P 3p": 21, "Ba 5d": 5, "the rest": 19}, "states_at_the_fermi_level_per_eV_per_atom_of_its_element": {"Ba 5d": 0.21, "Pd 4d": 0.26, "P 3p": 0.39}}, "structure": {"cell": {"a": 11.935, "b": 4.074, "c": 9.631, "beta": 128.22}, "sites": [["Ba", "2a", 0, 0, 0], ["Pd", "4i", 0.032, 0, 0.3818], ["Pd", "4i", 0.2475, 0, 0.9022], ["Pd", "4i", 0.3243, 0, 0.6466], ["Pd", "4i", 0.3382, 0, 0.3615], ["P", "4i", 0.4284, 0, 0.2135]], "relaxed_in": "r²SCAN", "starting_structure": "a guess, made by putting other elements into another crystal's structure, and relaxing or resizing it with learned potentials"}, "ground_state": {"method": "r²SCAN", "program": "our DFT code", "energy_above_hull_meV_per_atom": 0, "magnetic_order": "none"}, "notes_on_the_results": {"notes": ["Within 1.5 eV of the Fermi level the density of states, per eV and atom and averaged over about 0.1 eV, is highest (1.74) at the lower end of that range. Within 1.5 eV of the Fermi level it is lowest (0.35) at the Fermi level."]}, "run_times": {"this_property": ["Our DFT code, r²SCAN single point with density of states, 2 runs (11 atoms, 10×10×10 k-mesh, 18×18×18 k-mesh for the density of states): 2.6 to 2.7 min each on 16 vCPUs (AMD EPYC).", "Of these, the runs added for the analysis of the shells (methods run: r²SCAN) used 43 vCPU-minutes.", "Of these, the runs added for the analysis of the Fermi level (methods run: r²SCAN) used 41 vCPU-minutes.", "A calculation may also rest on runs that weren't added for it."]}}